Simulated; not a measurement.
{"formula": "Ra2HgO2Br2", "space_group": "C2/m", "property": "effective masses", "method": {"name": "r²SCAN+rVV10 without spin–orbit coupling or phonons, as the bare bands' conductivity masses, averaged over each edge's carriers at 300 K", "program": "The DFT code and BoltzTraP2 26.3.1"}, "notes": ["A carrier's mass is the harmonic mean over directions.", "The distance to the next band is the least at one k-point, among the states within 0.1 eV of the edge.", "Spin–orbit coupling on its heavy atoms can change the masses markedly.", "Coordinates of k are in the reciprocal axes of the conventional cell.", "The remaining notes are on the crystal's structure and ground state.", "Nearly all the compounds of Ra from which the hull is built are copies of like elements' compounds, so a missing competing phase is likelier than usual.", "The gap in r²SCAN+rVV10 is typically 20 to 30% too narrow, by our tests."], "caution": "Some of these results are doubtful; see the notes after them.", "structure": {"cell": {"a": 12.27, "b": 4.371, "c": 8.486, "beta": 121.69}, "sites": [["Ra", "4i", 0.1919, 0, 0.754], ["Hg", "2a", 0, 0, 0], ["O", "4i", 0.1809, 0, 0.0635], ["Br", "4i", 0.4272, 0, 0.6424]], "relaxed_in": "r²SCAN+rVV10", "starting_structure": "a guess, made by putting other elements into another crystal's structure, with its cell estimated from like compounds, by learned potentials and a fit to DFT's volumes"}, "values": {"electron_mass_mₑ": 0.45, "electron_masses_by_direction_mₑ": {"at 11° from a": 0.41, "along b": 0.46, "at 11° from the normal to the ab plane": 0.48}, "electron_density_of_states_mass_mₑ": 0.44, "effective_density_of_conduction_states_at_300_K_per_cm3": 7.3e+18, "conduction_bottom_at": "Γ", "distance_to_the_next_conduction_band_eV": 1.49, "hole_mass_mₑ": 5.4, "hole_masses_by_direction_mₑ": {"at 10° from a": 3.2, "along b": 5.2, "at 10° from the normal to the ab plane": 18}, "hole_density_of_states_mass_mₑ": 14, "effective_density_of_valence_states_at_300_K_per_cm3": 1.3e+21, "valence_top_at": "zone-boundary point k = (0.5, 0.5, −0.5)", "distance_to_the_next_valence_band_eV": 0.0}, "ground_state": {"method": "r²SCAN+rVV10", "program": "dft", "energy_above_hull_meV_per_atom": 0, "magnetic_order": "none"}, "notes_on_the_results": {"notes": ["HSE06 puts the valence top near k = (0.94, 0.29, 0.07), so the holes' masses may differ from these."], "on_the_method": {"known_error": "We have no test on bands as narrow as its holes', whose masses depend strongly on the functional, and whose real carriers often hop as small polarons, while in our tests the electrons' masses of 12 semiconductors were 8% off HSE06's."}}, "run_times": {"this_property": ["r²SCAN+rVV10 single point with band energies (7 atoms, 60 k-points, bands at 85 k-points): 55 s on 4 vCPUs (Intel Xeon).", "r²SCAN+rVV10 single point with band energies, 4 runs (7 atoms, 60 k-points): from 17 s (bands at 298 k-points) to 31 s (bands at 259 k-points) on 16 vCPUs (Intel Xeon), summing to 94 s.", "BoltzTraP2, band interpolation and Boltzmann transport (7 atoms, 4 bands, 602 irreducible k-points): 7 s on 4 vCPUs (AMD EPYC).", "Together these used 29 vCPU-minutes."]}}